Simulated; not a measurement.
{"formula": "Sr2ZnO3", "space_group": "Pnma", "property": "phonon spectrum", "method": {"name": "harmonic phonons by finite displacements in r²SCAN", "program": "The DFT code for the forces and phonopy 4.13 for the interpolation, with our own scripts for the force constants and sums", "known_error": "In our tests of r²SCAN on insulators without moments, the highest optical frequency at Γ, without any longitudinal shift, was typically 1.3% from the measured one (91 crystals) and the entropy at 298 K 1.2% (62), with nine in ten within about 6 and 4%, but one soft polar mode was 30% too low."}, "notes": ["The force constants are from frozen waves at 10 distinct wavevectors, on a superlattice that is at least 13 Å across.", "The LO–TO splitting is from Born charges and ε∞ found by perturbation theory with r²SCAN.", "The optical frequencies at Γ are without the shift of the longitudinal modes.", "The sums over the modes are given whether or not the crystal survives to each temperature, and leave out anharmonicity and thermal expansion.", "An instability between the calculated wavevectors could be missed, as could a weak one to a uniform strain.", "The Debye temperature is that of a Debye spectrum with the same mean frequency, and can lie far from the usual one, which rests on the sound waves.", "The dispersion's lines are in the reciprocal axes of the conventional cell, and run from Γ up to the wave that doubles the primitive cell. A point with * is interpolated, which is least sure for the lowest branches, and can make a real mode imaginary. At ζ = 0 the longitudinal modes have their shift for that direction.", "Wavevectors q are in the reciprocal axes of the conventional cell.", "The remaining notes are on the crystal's structure and ground state.", "The gap in r²SCAN is typically 20 to 30% too narrow, by our tests."], "structure": {"cell": {"a": 7.222, "b": 3.485, "c": 13.917}, "sites": [["Sr", "4c", 0.0912, 0.25, 0.2175], ["Sr", "4c", 0.2196, 0.25, 0.9514], ["Zn", "4c", 0.1121, 0.25, 0.6248], ["O", "4c", 0.0197, 0.25, 0.4], ["O", "4c", 0.1655, 0.25, 0.7667], ["O", "4c", 0.363, 0.25, 0.5711]], "relaxed_in": "r²SCAN", "starting_structure": "a guess, made by putting other elements into another crystal's structure, and relaxing or resizing it with learned potentials"}, "values": {"has_imaginary_modes": false, "highest_frequency_cm-1": 551, "optical_frequencies_at_gamma_cm-1": [57, 68, 69, 84, 89, 102, 102, 105, 108, 108, 113, 121, 122, 124, 129, 131, 134, 140, 141, 150, 152, 154, 157, 167, 170, 174, 178, 179, 189, 190, 205, 209, 215, 243, 253, 256, 264, 269, 272, 276, 278, 280, 284, 286, 286, 292, 292, 304, 319, 328, 346, 376, 389, 389, 398, 400, 401, 413, 413, 423, 431, 447, 451, 471, 500, 518, 519, 525, 530], "highest_longitudinal_frequency_at_gamma_cm-1": 551, "frequencies_at_zone_boundary_cm-1": {"q = (0, 0, 1/2)": [36, 36, 37, 37, 60, 60, 89, 89, 92, 92, 104, 104, 116, 116, 122, 122, 124, 124, 136, 136, 148, 148, 153, 153, 155, 155, 162, 162, 174, 174, 184, 184, 203, 203, 220, 220, 252, 252, 254, 254, 270, 270, 279, 279, 285, 285, 291, 291, 294, 294, 322, 322, 359, 359, 382, 382, 400, 400, 412, 412, 413, 413, 432, 432, 456, 456, 505, 505, 526, 526, 528, 528], "q = (1/2, 0, 0)": [64, 64, 69, 69, 80, 80, 82, 82, 94, 94, 100, 100, 112, 112, 114, 114, 118, 118, 142, 142, 147, 147, 150, 150, 156, 156, 169, 169, 173, 173, 195, 195, 200, 200, 210, 210, 244, 244, 264, 264, 270, 270, 275, 275, 278, 278, 288, 288, 292, 292, 308, 308, 364, 364, 382, 382, 401, 401, 413, 413, 415, 415, 418, 418, 474, 474, 485, 485, 538, 538, 539, 539], "q = (1/2, 0, 1/2)": [66, 66, 72, 72, 74, 74, 76, 76, 96, 96, 106, 106, 110, 110, 112, 112, 131, 131, 137, 137, 143, 143, 148, 148, 150, 150, 169, 169, 181, 181, 193, 193, 203, 203, 207, 207, 244, 244, 264, 264, 270, 270, 276, 276, 278, 278, 288, 288, 289, 289, 311, 311, 363, 363, 384, 384, 401, 401, 409, 409, 413, 413, 421, 421, 473, 473, 487, 487, 538, 538, 539, 539], "q = (0, 1/2, 1/2)": [90, 90, 104, 104, 110, 110, 115, 115, 121, 121, 121, 121, 132, 132, 140, 140, 143, 143, 152, 152, 166, 166, 179, 179, 191, 191, 199, 199, 204, 204, 217, 217, 221, 221, 228, 228, 250, 250, 260, 260, 276, 276, 297, 297, 318, 318, 324, 324, 328, 328, 332, 332, 350, 350, 351, 351, 373, 373, 395, 395, 407, 407, 423, 423, 467, 467, 471, 471, 521, 521, 527, 527], "q = (0, 1/2, 0)": [93, 93, 99, 99, 111, 111, 114, 114, 121, 121, 123, 123, 132, 132, 142, 142, 145, 145, 147, 147, 169, 169, 176, 176, 196, 196, 197, 197, 202, 202, 221, 221, 221, 221, 223, 223, 252, 252, 258, 258, 276, 276, 299, 299, 316, 316, 321, 321, 329, 329, 335, 335, 350, 350, 352, 352, 372, 372, 395, 395, 408, 408, 423, 423, 466, 466, 472, 472, 521, 521, 527, 527], "q = (1/2, 1/2, 0)": [97, 97, 97, 97, 118, 118, 118, 118, 122, 122, 122, 122, 134, 134, 134, 134, 148, 148, 148, 148, 171, 171, 171, 171, 193, 193, 193, 193, 215, 215, 215, 215, 220, 220, 220, 220, 253, 253, 253, 253, 294, 294, 294, 294, 326, 326, 326, 326, 330, 330, 330, 330, 343, 343, 343, 343, 396, 396, 396, 396, 413, 413, 413, 413, 445, 445, 445, 445, 533, 533, 533, 533], "q = (1/2, 1/2, 1/2)": [97, 97, 97, 97, 117, 117, 117, 117, 122, 122, 122, 122, 137, 137, 137, 137, 146, 146, 146, 146, 171, 171, 171, 171, 193, 193, 193, 193, 214, 214, 214, 214, 222, 222, 222, 222, 253, 253, 253, 253, 294, 294, 294, 294, 325, 325, 325, 325, 331, 331, 331, 331, 344, 344, 344, 344, 395, 395, 395, 395, 413, 413, 413, 413, 445, 445, 445, 445, 533, 533, 533, 533]}, "dispersion_cm-1": {"(ζ, 0, 0)": {"ζ = 0": [0, 0, 0, 57, 68, 69, 84, 89, 102, 103, 105, 108, 108, 113, 121, 122, 124, 130, 134, 135, 140, 141, 150, 152, 154, 157, 167, 170, 174, 178, 179, 190, 205, 209, 215, 217, 243, 253, 256, 265, 269, 272, 276, 278, 280, 284, 286, 286, 292, 304, 319, 328, 342, 371, 376, 389, 389, 400, 401, 413, 413, 423, 431, 447, 451, 471, 480, 500, 519, 525, 530, 551], "ζ = 1/4*": [36, 36, 60, 68, 70, 73, 76, 91, 94, 99, 102, 107, 108, 113, 116, 119, 122, 128, 130, 141, 143, 151, 151, 151, 155, 157, 160, 172, 175, 182, 183, 192, 204, 205, 208, 214, 244, 254, 256, 260, 268, 272, 277, 279, 280, 280, 282, 287, 294, 300, 312, 318, 352, 372, 373, 388, 399, 400, 401, 413, 413, 416, 426, 434, 463, 475, 481, 492, 526, 533, 534, 547], "ζ = 1/2": [64, 64, 69, 69, 80, 80, 82, 82, 94, 94, 100, 100, 112, 112, 114, 114, 118, 118, 142, 142, 147, 147, 150, 150, 156, 156, 169, 169, 173, 173, 195, 195, 200, 200, 210, 210, 244, 244, 264, 264, 270, 270, 275, 275, 278, 278, 288, 288, 292, 292, 308, 308, 364, 364, 382, 382, 401, 401, 413, 413, 415, 415, 418, 418, 474, 474, 485, 485, 538, 538, 539, 539]}, "(0, ζ, 0)": {"ζ = 0": [0, 0, 0, 57, 68, 69, 84, 89, 102, 103, 105, 108, 108, 113, 121, 122, 124, 129, 131, 134, 140, 141, 150, 154, 154, 157, 167, 170, 174, 178, 179, 189, 190, 205, 209, 215, 243, 256, 257, 264, 269, 276, 278, 280, 284, 286, 286, 292, 292, 304, 319, 328, 346, 360, 376, 389, 389, 398, 400, 413, 413, 423, 431, 447, 451, 471, 500, 518, 519, 525, 530, 530], "ζ = 1/4*": [70, 71, 79, 81, 92, 99, 101, 110, 112, 116, 119, 127, 131, 132, 136, 136, 137, 142, 148, 149, 152, 157, 160, 169, 170, 170, 176, 188, 188, 190, 191, 198, 199, 205, 215, 217, 236, 238, 266, 272, 275, 280, 294, 294, 298, 302, 304, 306, 308, 319, 327, 345, 345, 355, 359, 372, 378, 383, 399, 410, 415, 418, 429, 430, 459, 460, 500, 505, 512, 517, 530, 531], "ζ = 1/2": [93, 93, 99, 99, 111, 111, 114, 114, 121, 121, 123, 123, 132, 132, 142, 142, 145, 145, 147, 147, 169, 169, 176, 176, 196, 196, 197, 197, 202, 202, 221, 221, 221, 221, 223, 223, 252, 252, 258, 258, 276, 276, 299, 299, 316, 316, 321, 321, 329, 329, 335, 335, 350, 350, 352, 352, 372, 372, 395, 395, 408, 408, 423, 423, 466, 466, 472, 472, 521, 521, 527, 527]}, "(0, 0, ζ)": {"ζ = 0": [0, 0, 0, 57, 68, 69, 84, 89, 102, 103, 105, 108, 108, 113, 121, 122, 124, 129, 131, 134, 140, 141, 152, 152, 154, 157, 168, 170, 174, 178, 179, 189, 190, 209, 215, 225, 249, 253, 256, 264, 269, 272, 276, 278, 280, 284, 286, 292, 292, 304, 319, 328, 346, 364, 389, 389, 398, 400, 401, 413, 413, 416, 423, 447, 451, 455, 498, 518, 519, 525, 527, 530], "ζ = 1/4*": [18, 20, 31, 51, 53, 82, 83, 86, 95, 99, 104, 105, 111, 118, 121, 122, 124, 127, 135, 139, 140, 144, 152, 153, 156, 156, 164, 169, 170, 178, 182, 185, 196, 207, 217, 224, 249, 253, 255, 258, 270, 271, 278, 279, 283, 285, 285, 292, 292, 301, 319, 325, 351, 364, 385, 385, 400, 401, 403, 413, 413, 419, 422, 441, 454, 455, 500, 512, 524, 525, 527, 529], "ζ = 1/2": [36, 36, 37, 37, 60, 60, 89, 89, 92, 92, 104, 104, 116, 116, 122, 122, 124, 124, 136, 136, 148, 148, 153, 153, 155, 155, 162, 162, 174, 174, 184, 184, 203, 203, 220, 220, 252, 252, 254, 254, 270, 270, 279, 279, 285, 285, 291, 291, 294, 294, 322, 322, 359, 359, 382, 382, 400, 400, 412, 412, 413, 413, 432, 432, 456, 456, 505, 505, 526, 526, 528, 528]}}, "density_of_states": {"bin_width_cm-1": 40, "percent_of_modes": [0, 3, 13, 14, 13, 8, 7, 11, 7, 6, 8, 4, 2, 5]}, "mean_frequency_cm-1": 258, "mean_frequency_by_element_cm-1": {"Sr": 148, "Zn": 192, "O": 353}, "debye_temperature_of_the_mean_frequency_K": 494, "widest_gap_cm-1": 7, "branch_groups": [{"branches": 36, "range_cm-1": [0, 228], "kinetic_energy_percent": {"Sr": 64, "Zn": 27}}, {"branches": 36, "range_cm-1": [235, 551], "kinetic_energy_percent": {"O": 91}}], "zero_point_energy_meV_per_atom": 47.9, "vibrational_free_energy_meV_per_atom": {"50 K": 48, "100 K": 46, "200 K": 33, "298 K": 12, "600 K": -94, "1000 K": -293}, "vibrational_entropy_J_per_K_mol_atoms": {"50 K": 1.7, "100 K": 6.7, "200 K": 17.0, "298 K": 25.0, "600 K": 41.1, "1000 K": 53.5}, "isochoric_heat_capacity_J_per_K_mol_atoms": {"50 K": 4.1, "100 K": 10.9, "200 K": 18.5, "298 K": 21.5, "600 K": 24.0, "1000 K": 24.6}, "isochoric_specific_heat_at_298_K_J_per_g_K": 0.447, "mean_on_site_force_constant_N_per_m": {"Sr": 130, "Zn": 176, "O": 128}, "rms_displacement_along_one_axis_at_298_K_Å": {"Sr": 0.079, "Zn": 0.078, "O": 0.086}, "rms_displacement_along_one_axis_at_0_K_Å": {"Sr": 0.039, "Zn": 0.041, "O": 0.059}, "rms_displacement_by_axis_at_298_K_Å": {"Sr": {"a": 0.082, "b": 0.073, "c": 0.08}, "Zn": {"a": 0.074, "b": 0.079, "c": 0.083}, "O": {"a": 0.086, "b": 0.084, "c": 0.087}}}, "ground_state": {"method": "r²SCAN", "program": "dft", "energy_above_hull_meV_per_atom": 6, "magnetic_order": "none"}, "notes_on_the_results": {"notes": ["The zone's boundary is listed only where a wave doubles the cell. The softest mode there has 62% of its kinetic energy on Sr, 22% on Zn and 16% on O, and moves the atoms mostly along b."]}, "run_times": {"this_property": ["r²SCAN single point (24 atoms, 64 k-points): 33 s on 4 vCPUs (AMD EPYC).", "r²SCAN single point, 97 runs: from 11 s (24 atoms, 64 k-points) to 84 s (48 atoms, 32 k-points) on 16 vCPUs, summing to 42 min.", "r²SCAN single point, 36 runs (96 atoms, 16 k-points): 39 to 71 s each on 16 vCPUs (AMD EPYC), summing to 37 min.", "r²SCAN DFPT permittivity and Born charges with their ground state (24 atoms, 30 k-points, further k-points of its own for the field's response): 26 s on 16 vCPUs (AMD EPYC).", "phonopy, phonon spectrum and thermal properties from given force constants (24 atoms): 4 s on 4 vCPUs (AMD EPYC).", "phonopy, phonon density of states from given force constants (24 atoms): 3 s on 4 vCPUs (AMD EPYC).", "phonopy, phonon dispersion from given force constants (24 atoms): 2 s on 4 vCPUs (AMD EPYC).", "Together these used 21 vCPU-hours."]}}